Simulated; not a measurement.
{"what": "One He atom of 25 eV hits fluorinated monoclinic HfO₂(-111), with 18.3 F per nm², along the normal, as an ion from a plasma would", "aimed_at": "a point 0.1 Å from the highest Hf atom", "series": "Other records change one of the energy, the projectile, the angle, the aim and the surface.", "method": "Born–Oppenheimer dynamics on r²SCAN forces from plane-wave PAW DFT in VASP, at a cutoff of 400 eV, with the PAW files F_GW_new, Hf_sv_GW, O_GW_new and He_GW, the Γ point, Gaussian smearing of 0.08 eV and no dipole correction. Our script moved the atoms by velocity Verlet, with a varying time step. The slab was relaxed in r²SCAN, to forces of 0.04 eV/Å, and starts at rest, with no thermal or zero-point motion. The He arrives as a neutral atom with 25 eV far from the surface, and stands for an ion that has been neutralised on its way in. The atoms at the slab's back are on weak springs, with friction and a mass of at least 16 daltons, so that they take up the shock as a deep solid would. Atoms over 4.6 Å to the side of the first contact have a weaker friction, which takes up what would have spread sideways, unless the projectile has touched them or they're off their sites. Spin-polarised states are tried as atoms come loose. They're also tried every 70 steps while a bond is broken. If a trial's state is lower, and the atom or group that gains the moment is loose, that gets the difference back as motion, having been pulled back by too high a state. Otherwise the difference is lost. Whatever comes clear of the slab is taken out of the cell, and its energy is corrected for the rest of its way by calculating it and the slab apart. The run ends 60 fs after the last atom had 1 eV or was on its way out, or at a limit of time or steps. It goes on for up to 510 fs after the hardest collision while a halogen, or a projectile heavier than He, is driven in and most of the energy is potential, since it may then rebound. If a bond has changed, an atom other than H is over 2 Å from its place, or the slab has gained or lost an atom, it's then relaxed with its back held, which is a sudden quench.", "surface": "The slab was cut from the bulk crystal, with 3 trilayers, of which the lowest is held. Some of the top layer's O were each exchanged for two F, at places that were sought with the learned potential PET-MAD and ranked in r²SCAN+rVV10. That layer is an oxyfluoride, with about a quarter of the F below the surface. Its back has the same ending, which is held too. The cell is Hf₃₆O₄₈F₄₈, over 131 Å², and 10.8 Å thick. Here only 45 atoms count as its back, and the rest are free.", "known_errors": "This is one trajectory, and no yield or mean. The first collision changes smoothly with the aim and the energy, but what leaves and what damage stays can change wholly with a shift of a few tenths of an Å, as a real surface's vibrations would bring. The surface is undamaged, where one under a plasma is soon disordered. The electrons stay in their ground state, so an ion's neutralisation energy and any heating of the electrons are left out. Along the part of its path that lies no more than 1 Å outside the slab, Lindhard and Scharff's formula puts the projectile's loss to them at 2.8 eV (11% of its energy), which is only a rough guide for so slow an atom, and ignores the slab's gap, which should lessen it. The usual cells' sizes and frictions were tested with the learned potential NEP89 and a ZBL repulsion, on 780 impacts of Ar at 25 to 75 eV on 13 surfaces, against cells of about 800 to 1,500 atoms, which for the amorphous ones were wider but no deeper. The projectile's fate was the same in 97%, and the energy that it kept differed by a mean 0.4% of the impact's. Where either cell lost an atom off its top, both lost as many in about 70%. The counts of broken bonds differed by 28% of their mean. This sort of impact hasn't been checked against measurements.", "depths": "Depths count down from the host's top, which is the highest atom of its own elements in the slab at rest, outside any loose molecule, and are negative above that. Bonds are judged by distance.", "first_atoms_near_the_line_of_flight_in_r²SCAN": [{"atom": "F", "depth_Å": -1.78, "off_the_line_by_Å": 0.54, "bonded_to": "1 Hf", "its_shortest_bond_Å": 1.88, "Bader_charge_e": -0.63}, {"atom": "Hf", "depth_Å": 0.0, "off_the_line_by_Å": 0.1, "bonded_to": "3 O and 5 F", "its_shortest_bond_Å": 1.88, "Bader_charge_e": 2.75}, {"atom": "F", "depth_Å": 0.72, "off_the_line_by_Å": 1.97, "bonded_to": "3 Hf", "its_shortest_bond_Å": 2.18, "Bader_charge_e": -0.79}, {"atom": "O", "depth_Å": 1.71, "off_the_line_by_Å": 1.31, "bonded_to": "3 Hf", "its_shortest_bond_Å": 2.05, "Bader_charge_e": -1.29}], "outcome_in_r²SCAN": "The He is reflected, and keeps 17.70 eV (70.8% of its energy). Nothing else leaves within 113 fs. No bond is left broken or new.", "the_trajectory_in_r²SCAN": {"fs": 113, "steps": 135, "the_projectile's_greatest_depth_Å": -1.6, "its_closest_approaches_Å": {"F": 0.92, "Hf": 2.18, "O": 1.91}, "what_came_clear": [{"what": "He", "through": "the top", "clear_after_fs": 49, "kinetic_energy_far_away_eV": 17.7, "degrees_from_the_normal": 62, "turned_by_degrees": 118, "cost_of_the_rest_of_its_way_when_taken_out_eV": 0.0}], "greatest_kinetic_energy_of_one_of_the_slab's_atoms_eV": {"O": {"in_the_trajectory": 0.13, "from_a_head-on_collision_of_two_free_atoms": 16.01}, "Hf": {"in_the_trajectory": 0.23, "from_a_head-on_collision_of_two_free_atoms": 2.15}, "F": {"in_the_trajectory": 6.14, "from_a_head-on_collision_of_two_free_atoms": 14.37}}, "where_the_energy_is_at_the_end_eV": {"the_motion_of_all_that_left": 17.7, "the_motion_of_all_that_stayed": 2.24, "potential_energy": 4.82, "taken_up_by_friction": 0.45, "lost_by_the_total's_error": -0.21}, "some_steps": {"columns": ["fs", "the projectile's depth, Å", "its kinetic energy, eV", "its nearest atom, Å", "the slab's kinetic energy, eV", "the potential energy, eV"], "rows": [[0.4, -4.5, 24.99, "F 2.77", 0.0, 0.01], [2.2, -3.85, 24.9, "F 2.14", 0.0, 0.1], [4.1, -3.2, 23.59, "F 1.52", 0.0, 1.39], [6.2, -2.57, 13.71, "F 1.00", 0.46, 10.87], [7.2, -2.35, 8.96, "F 0.92", 1.77, 14.4], [9.4, -2.12, 15.22, "F 1.30", 5.54, 4.15], [11.7, -1.99, 17.99, "F 2.04", 6.15, 0.83], [13.9, -1.88, 17.92, "O 1.98", 5.98, 1.09], [22.7, -1.61, 17.5, "F 1.77", 4.43, 3.08], [31.9, -1.93, 16.36, "F 1.50", 2.84, 5.81], [38.7, -2.72, 17.58, "F 2.19", 4.17, 3.24], [47.6, -3.94, 17.7, "F 3.04", 3.68, 3.61], [89.2, null, null, null, 2.89, 4.26]]}}, "the_hardest_collision": {"about": "The step with the greatest force on the projectile, before anything had left. Its potential energy counts from the slab at rest and the projectile far away, and is a single point in each method on r²SCAN's structures.", "fs": 7.2, "depth_Å": -2.35, "nearest_atom": "F", "distance_Å": 0.92, "r²SCAN_force_eV_per_Å": 46.5, "the_projectile's_kinetic_energy_eV": 8.96, "potential_energy_eV": {"r²SCAN": 14.4, "r²SCAN+rVV10": 14.36, "PBEsol": 13.7, "RPBE": 14.36}, "the_methods'_spread": "0.70 eV, which is 3% of the impact's energy"}, "starting_structure": {"about": "36 atoms at and beneath the first contact, relaxed in r²SCAN. All places are in Cartesian Å, with x and y from the aim, and z from the host's top. The line of flight crosses x = y = 0 at z = 0.00.", "cell": [[11.87, 0.0, 0.0], [-4.945, 11.033, 0.0], [0.0, 0.0, 24.8]], "r²SCAN_gap_on_these_k-points_eV": 5.22, "atoms": ["F 0.24 0.48 1.78", "F 3.10 1.10 1.19", "F -3.17 -2.58 1.19", "F 1.48 3.19 0.96", "F 0.81 -4.17 0.96", "F -2.21 0.02 0.89", "F 1.67 -1.21 0.64", "F -3.94 2.47 0.64", "F -1.04 2.16 0.33", "Hf -0.09 -0.03 0.00", "O -0.93 -1.87 -0.09", "Hf -3.02 -1.43 -0.29", "Hf 3.25 2.25 -0.29", "Hf 0.15 3.62 -0.48", "Hf -0.51 -3.74 -0.48", "F 1.21 1.55 -0.72", "Hf 2.80 -1.57 -0.98", "Hf -2.80 2.10 -0.98", "F 1.49 -3.29 -1.08", "F -4.12 0.39 -1.08", "F 2.15 4.07 -1.09", "O 3.69 0.29 -1.21", "O -2.58 -3.39 -1.21", "O -1.92 3.96 -1.21", "O -1.66 0.37 -1.43", "O 1.05 -0.79 -1.71", "O 0.15 3.21 -2.42", "O -3.30 -1.43 -2.73", "O 2.96 2.24 -2.73", "O -2.52 2.19 -3.08", "O 3.09 -1.49 -3.08", "O -0.92 -1.66 -3.54", "Hf -2.02 0.13 -3.55", "Hf 1.03 -1.03 -3.77", "O -0.07 0.76 -3.78", "Hf 1.22 2.31 -3.97"]}, "run_times": ["r²SCAN relaxation in VASP (132 atoms): 1,731 s on 32 vCPUs (AMD EPYC).", "single points of a free atom or molecule in VASP, in several spin states (r²SCAN) (1 atoms): 33 s on 16 vCPUs (AMD EPYC).", "a leg of a r²SCAN trajectory in VASP (133 atoms): 7,284 s on 32 vCPUs (AMD EPYC).", "single points in VASP (r²SCAN, r²SCAN+rVV10, PBEsol, RPBE), 2 runs (132 to 133 atoms): 383 to 606 s each on 32 vCPUs (AMD EPYC, Intel Xeon).", "single points of a free atom or molecule in VASP, in several spin states (r²SCAN, r²SCAN+rVV10, PBEsol, RPBE) (1 atoms): 79 s on 16 vCPUs (AMD EPYC).", "r²SCAN relaxation in VASP, after an impact (132 atoms): 1,803 s on 32 vCPUs (AMD EPYC).", "r²SCAN single point in VASP, with Bader's charges by critic2 (132 atoms): 262 s on 32 vCPUs (AMD EPYC)."]}